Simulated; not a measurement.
{"series": "Be at the grain boundaries of Mo (bcc)", "what_changes": "the boundary", "about": "These values are gathered from the members' own records, and the series may have further members that aren't given here. A pair of members is compared in the methods that have both. The methods disagree on it if two put it in opposite orders, each by more than any stated margin, and it's otherwise too close to tell if one is within that margin. Signs are counted likewise. A percentage is null where the mean size is within the margin. Agreement between methods doesn't show that they're right.", "quantities": [{"quantity": "segregation energy, in eV: the guest's lowest form at the boundary less its lowest in the bulk, so negative where it's bound", "methods_and_checks": ["r²SCAN relaxations, from a learned potential's search, with the other methods as single points on those structures, scaled to their own lattices. They're at 0 K, with one guest in a small periodic cell. In our tests on 14 cases in metals, twice the area moved the lowest segregation energy by 0.04 eV on average (6% of the mean size, and at most 0.20 eV), and the change in the work of separation by 0.05 eV on average (5% of the mean size, and at most 0.39 eV). Harder searches on other potentials found a form over 0.05 eV lower, in the bulk or at the boundary, in none of 40 random cases, and on the faces in 1 of 40. This sort missed its lab check, of segregation energies in metals. Differences between guests' enthalpies in one metal were off by 0.43 eV, or 139% of their measured size. The median of three of our higher-energy boundaries stood for a polycrystal. Ours is the lowest site's energy at 0 K, while a measurement is made hot, and averages over many sites."], "members": [{"member": "Σ3 (112)[1-10] symmetric tilt boundary", "r²SCAN": -0.18, "PBEsol": -0.12, "RPBE": -0.14}, {"member": "Σ5 (310)[001] symmetric tilt boundary", "r²SCAN": -1.16, "PBEsol": -1.07, "RPBE": -1.06}, {"member": "Σ3 (111)[1-10] symmetric tilt boundary", "note": "Some forms at the boundary were set aside, since their host stayed below the clean cell's energy without the guest. So that cell isn't its own lowest form.", "r²SCAN": -1.39, "PBEsol": -1.22, "RPBE": -1.2}, {"member": "Σ9 (114)[1-10] symmetric tilt boundary", "r²SCAN": -1.23, "PBEsol": -1.13, "RPBE": -1.05}, {"member": "Σ5 (210)[001] symmetric tilt boundary", "r²SCAN": -1.53, "PBEsol": -1.44, "RPBE": -1.45}], "agreement": {"margin": 0.05, "all methods": {"on_each_member's_sign": {"agree": 5, "disagree": 0}, "on_each_pair's_order": {"agree": 9, "disagree": 0, "too_close_to_tell": 1}}, "PBEsol against r²SCAN": {"on_each_member's_sign": {"agree": 5, "disagree": 0}, "on_each_pair's_order": {"agree": 10, "disagree": 0}, "mean_difference": 0.102, "mean_absolute_difference_as_percent_of_the_mean_size": 9.3, "mean_absolute_difference_in_changes_between_members_as_percent_of_their_mean_size": 7.8}, "RPBE against r²SCAN": {"on_each_member's_sign": {"agree": 5, "disagree": 0}, "on_each_pair's_order": {"agree": 9, "disagree": 0, "too_close_to_tell": 1}, "mean_difference": 0.118, "mean_absolute_difference_as_percent_of_the_mean_size": 10.7, "mean_absolute_difference_in_changes_between_members_as_percent_of_their_mean_size": 13.7}}}, {"quantity": "change in the ideal work of separation, in eV for each guest, when the boundary is parted into two free faces, with the guest in its lowest form on or just under either face", "methods_and_checks": ["r²SCAN relaxations, from a learned potential's search, with the other methods as single points on those structures, scaled to their own lattices. They're at 0 K, with one guest in a small periodic cell. In our tests on 14 cases in metals, twice the area moved the lowest segregation energy by 0.04 eV on average (6% of the mean size, and at most 0.20 eV), and the change in the work of separation by 0.05 eV on average (5% of the mean size, and at most 0.39 eV). Harder searches on other potentials found a form over 0.05 eV lower, in the bulk or at the boundary, in none of 40 random cases, and on the faces in 1 of 40. This sort passed its lab check, of the sign of a guest's effect on cohesion in metals. Most of those measurements are loose, and the size of the change is unchecked."], "members": [{"member": "Σ3 (112)[1-10] symmetric tilt boundary", "r²SCAN": -0.81, "PBEsol": -0.79, "RPBE": -0.69}, {"member": "Σ5 (310)[001] symmetric tilt boundary", "r²SCAN": -0.33, "PBEsol": -0.33, "RPBE": -0.23}, {"member": "Σ3 (111)[1-10] symmetric tilt boundary", "note": "Some forms at the boundary were set aside, since their host stayed below the clean cell's energy without the guest. So that cell isn't its own lowest form.", "r²SCAN": 0.37, "PBEsol": 0.31, "RPBE": 0.38}, {"member": "Σ9 (114)[1-10] symmetric tilt boundary", "r²SCAN": -0.3, "PBEsol": -0.28, "RPBE": -0.25}, {"member": "Σ5 (210)[001] symmetric tilt boundary", "r²SCAN": 0.0, "PBEsol": -0.01, "RPBE": 0.11}], "agreement": {"margin": 0.05, "all methods": {"on_each_member's_sign": {"agree": 4, "disagree": 0, "too_close_to_tell": 1}, "on_each_pair's_order": {"agree": 9, "disagree": 0, "too_close_to_tell": 1}}, "PBEsol against r²SCAN": {"on_each_member's_sign": {"agree": 4, "disagree": 0, "too_close_to_tell": 1}, "on_each_pair's_order": {"agree": 9, "disagree": 0, "too_close_to_tell": 1}, "mean_difference": -0.006, "mean_absolute_difference_as_percent_of_the_mean_size": 6.1, "mean_absolute_difference_in_changes_between_members_as_percent_of_their_mean_size": 7.1}, "RPBE against r²SCAN": {"on_each_member's_sign": {"agree": 4, "disagree": 0, "too_close_to_tell": 1}, "on_each_pair's_order": {"agree": 9, "disagree": 0, "too_close_to_tell": 1}, "mean_difference": 0.078, "mean_absolute_difference_as_percent_of_the_mean_size": 21.5, "mean_absolute_difference_in_changes_between_members_as_percent_of_their_mean_size": 10.4}}}]}